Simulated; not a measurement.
{"series": "Selective deposition: each precursor on a layer of pyridine on a disordered RuO₂ layer on Ru(0001), with 3.8 OH per nm² (a model of ruthenium's native oxide)", "what_changes": "the precursor", "about": "These values are gathered from the members' own records, and the series may have further members that aren't given here. A pair of members is compared in the methods that have both. The methods disagree on it if two put it in opposite orders, each by more than any stated margin, and it's otherwise too close to tell if one is within that margin. Signs are counted likewise. A percentage is null where the mean size is within the margin. Agreement between methods doesn't show that they're right.", "quantities": [{"quantity": "the whole precursor's adsorption energy on the full layer, in eV", "methods_and_checks": ["Plane-wave PAW DFT on slabs in the DFT code. Learned potentials proposed the structures, r²SCAN+rVV10 converged them, and any other method is a single point on those. Energies have no zero-point terms. Each member has the fastest of its searched reactions, by transition-state theory at 250 °C and 10 Pa, so the sort can change along the series. A product can fall back until its by-product leaves, or until a further step uses it up, which is assumed to take a second. An H atom that splits off an arriving molecule on a metal is assumed not to return. The layer is one packing in a small periodic cell, on an ideal slab, and a missing molecule repeats in every cell. A real layer has a range of gaps, and boundaries and dirt, and can spread aside to make room. A co-reactant can also change it, as by hydrolysing a silane's remaining ligands. So these numbers don't say whether a real film grows. No barrier in a layer has been checked against a measurement. Forty cases on layers were searched again, from another seed and with twice the effort. In r²SCAN+rVV10, 76 bound states moved by 0.06 eV on average (5% of the binding), and three were lower by 0.2 to 0.9 eV. 126 reactions' tops moved by 0.15 eV (13% of their mean distance from the gas's level): 12 were lower by 0.2 to 1.3 eV, and 14 higher by 0.2 to 1.0. So the fastest rate at 250 °C moved over a hundredfold on 17 of 75 faces. Both searches share their potentials and their rules for sites, and can miss the same path. These are calculated steps on ideal slabs, and no forecast of whether or where a film grows, even where the methods agree. A rule that we built on such steps called 22 of 50 published cases of selective deposition rightly (44%), where always saying “no selectivity” gets 25."], "members": [{"member": "Hf(NMe₂)₄ [tetrakis(dimethylamido)hafnium]", "r²SCAN+rVV10": -1.63, "rev-vdW-DF2": -1.24, "optB88-vdW": -1.72}, {"member": "HfCl₄ [hafnium tetrachloride]", "r²SCAN+rVV10": -2.95, "rev-vdW-DF2": -2.5, "optB88-vdW": -2.78}, {"member": "Ru(tmm)(CO)₃ [tricarbonyl(trimethylenemethane)ruthenium]", "r²SCAN+rVV10": -1.08, "rev-vdW-DF2": -0.91, "optB88-vdW": -1.2}]}, {"quantity": "the energy of the fastest reaction's top on the full layer, from the reactants, in eV", "methods_and_checks": ["Plane-wave PAW DFT on slabs in the DFT code. Learned potentials proposed the structures, r²SCAN+rVV10 converged them, and any other method is a single point on those. Energies have no zero-point terms. Each member has the fastest of its searched reactions, by transition-state theory at 250 °C and 10 Pa, so the sort can change along the series. A product can fall back until its by-product leaves, or until a further step uses it up, which is assumed to take a second. An H atom that splits off an arriving molecule on a metal is assumed not to return. The layer is one packing in a small periodic cell, on an ideal slab, and a missing molecule repeats in every cell. A real layer has a range of gaps, and boundaries and dirt, and can spread aside to make room. A co-reactant can also change it, as by hydrolysing a silane's remaining ligands. So these numbers don't say whether a real film grows. No barrier in a layer has been checked against a measurement. Forty cases on layers were searched again, from another seed and with twice the effort. In r²SCAN+rVV10, 76 bound states moved by 0.06 eV on average (5% of the binding), and three were lower by 0.2 to 0.9 eV. 126 reactions' tops moved by 0.15 eV (13% of their mean distance from the gas's level): 12 were lower by 0.2 to 1.3 eV, and 14 higher by 0.2 to 1.0. So the fastest rate at 250 °C moved over a hundredfold on 17 of 75 faces. Both searches share their potentials and their rules for sites, and can miss the same path. These are calculated steps on ideal slabs, and no forecast of whether or where a film grows, even where the methods agree. A rule that we built on such steps called 22 of 50 published cases of selective deposition rightly (44%), where always saying “no selectivity” gets 25."], "members": [{"member": "Hf(NMe₂)₄ [tetrakis(dimethylamido)hafnium]", "note": "O–H* + Hf(NMe₂)₄ → O–Hf(NMe₂)₃* + HNMe₂.", "r²SCAN+rVV10": -1.65, "rev-vdW-DF2": -1.19, "optB88-vdW": -1.68}, {"member": "HfCl₄ [hafnium tetrachloride]", "note": "HfCl₄ → HfCl₃* + Cl*. It's taken to have no barrier, which DFT didn't test."}, {"member": "Ru(tmm)(CO)₃ [tricarbonyl(trimethylenemethane)ruthenium]", "note": "Ru(tmm)(CO)₃ → Ru(tmm)(CO)₂* + CO. Its top is a constrained structure, and no saddle. The path was still rising at its top, so the true one may be higher, unless that rise was only the springs' strain.", "r²SCAN+rVV10": 0.41, "rev-vdW-DF2": 0.78, "optB88-vdW": 0.37}]}, {"quantity": "the whole precursor's adsorption energy on the layer with one molecule missing, in eV", "methods_and_checks": ["Plane-wave PAW DFT on slabs in the DFT code. Learned potentials proposed the structures, r²SCAN+rVV10 converged them, and any other method is a single point on those. Energies have no zero-point terms. Each member has the fastest of its searched reactions, by transition-state theory at 250 °C and 10 Pa, so the sort can change along the series. A product can fall back until its by-product leaves, or until a further step uses it up, which is assumed to take a second. An H atom that splits off an arriving molecule on a metal is assumed not to return. The layer is one packing in a small periodic cell, on an ideal slab, and a missing molecule repeats in every cell. A real layer has a range of gaps, and boundaries and dirt, and can spread aside to make room. A co-reactant can also change it, as by hydrolysing a silane's remaining ligands. So these numbers don't say whether a real film grows. No barrier in a layer has been checked against a measurement. Forty cases on layers were searched again, from another seed and with twice the effort. In r²SCAN+rVV10, 76 bound states moved by 0.06 eV on average (5% of the binding), and three were lower by 0.2 to 0.9 eV. 126 reactions' tops moved by 0.15 eV (13% of their mean distance from the gas's level): 12 were lower by 0.2 to 1.3 eV, and 14 higher by 0.2 to 1.0. So the fastest rate at 250 °C moved over a hundredfold on 17 of 75 faces. Both searches share their potentials and their rules for sites, and can miss the same path. These are calculated steps on ideal slabs, and no forecast of whether or where a film grows, even where the methods agree. A rule that we built on such steps called 22 of 50 published cases of selective deposition rightly (44%), where always saying “no selectivity” gets 25."], "members": [{"member": "Hf(NMe₂)₄ [tetrakis(dimethylamido)hafnium]", "r²SCAN+rVV10": -2.05, "rev-vdW-DF2": -1.7, "optB88-vdW": -2.14}, {"member": "HfCl₄ [hafnium tetrachloride]", "note": "The full layer's own pose binds less well without the missing molecule.", "r²SCAN+rVV10": -2.73, "rev-vdW-DF2": -2.31, "optB88-vdW": -2.56}, {"member": "Ru(tmm)(CO)₃ [tricarbonyl(trimethylenemethane)ruthenium]", "r²SCAN+rVV10": -1.29, "rev-vdW-DF2": -0.85, "optB88-vdW": -1.19}]}, {"quantity": "the energy of the fastest reaction's top on the layer with one molecule missing, from the reactants, in eV", "methods_and_checks": ["Plane-wave PAW DFT on slabs in the DFT code. Learned potentials proposed the structures, r²SCAN+rVV10 converged them, and any other method is a single point on those. Energies have no zero-point terms. Each member has the fastest of its searched reactions, by transition-state theory at 250 °C and 10 Pa, so the sort can change along the series. A product can fall back until its by-product leaves, or until a further step uses it up, which is assumed to take a second. An H atom that splits off an arriving molecule on a metal is assumed not to return. The layer is one packing in a small periodic cell, on an ideal slab, and a missing molecule repeats in every cell. A real layer has a range of gaps, and boundaries and dirt, and can spread aside to make room. A co-reactant can also change it, as by hydrolysing a silane's remaining ligands. So these numbers don't say whether a real film grows. No barrier in a layer has been checked against a measurement. Forty cases on layers were searched again, from another seed and with twice the effort. In r²SCAN+rVV10, 76 bound states moved by 0.06 eV on average (5% of the binding), and three were lower by 0.2 to 0.9 eV. 126 reactions' tops moved by 0.15 eV (13% of their mean distance from the gas's level): 12 were lower by 0.2 to 1.3 eV, and 14 higher by 0.2 to 1.0. So the fastest rate at 250 °C moved over a hundredfold on 17 of 75 faces. Both searches share their potentials and their rules for sites, and can miss the same path. These are calculated steps on ideal slabs, and no forecast of whether or where a film grows, even where the methods agree. A rule that we built on such steps called 22 of 50 published cases of selective deposition rightly (44%), where always saying “no selectivity” gets 25."], "members": [{"member": "Hf(NMe₂)₄ [tetrakis(dimethylamido)hafnium]", "note": "O–H* + Hf(NMe₂)₄ → O–Hf(NMe₂)₃* + HNMe₂. Its top is a constrained structure, and no saddle.", "r²SCAN+rVV10": -2.92, "rev-vdW-DF2": -2.43, "optB88-vdW": -2.92}, {"member": "HfCl₄ [hafnium tetrachloride]", "note": "No further reaction was searched, since in the learned potential the precursor reacts freely with the face itself. The products of scission of its Hf–Cl bond didn't keep their bonds as DFT relaxed them."}, {"member": "Ru(tmm)(CO)₃ [tricarbonyl(trimethylenemethane)ruthenium]", "note": "Ru(tmm)(CO)₃ → Ru(tmm)(CO)₂* + CO. Its top is a constrained structure, and no saddle. Its products apart lie higher still.", "r²SCAN+rVV10": -0.17, "rev-vdW-DF2": 0.25, "optB88-vdW": -0.15}]}]}